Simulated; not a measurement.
{"material": "Fm-3m Yb(110) on Pnma YCrO₃(100)", "family": "metals on semiconductors and insulators", "design": {"substrate": "YCrO3", "film": "Yb", "fit": 1}, "method": "Our DFT code. r²SCAN+rVV10 with PAW at 480 eV and a dipole correction, on two stoichiometric slabs that meet at one interface, in vacuum. A metal's slab is about 12 Å thick, and another's about 18 to 22 Å, or less in the densest crystals. The learned potential PET-MAD, with D3, thins the strained film, relaxes each slab's far face, and searches the placings of a few stored endings. It moves a magnetic metal, and some other magnets, only as a whole, and those thin as a usual metal does. For up to three pairs of endings, DFT then relaxes up to 6 Å on each side of the interface, with the rest of the film rigid, and the same atoms of each slab alone. The values are those of the pair with the highest work of separation less the cost of its two cuts, which is the potential's less what the bare slabs gain in DFT. Band edges are the unstrained bulk crystals' in HSE06, plus spin–orbit shifts from r²SCAN in VASP where an element is as heavy as Cu (in a magnet, only with Se, Br, Te or I). They are lined up by the atoms' potentials in each slab's middle, and followed to the interface along any field there. Where a metal's carriers enter r²SCAN's own bands, they are read just behind the relaxed atoms. The crystals were relaxed once beforehand in VASP's r²SCAN+rVV10, and PET-MAD ranked their faces.", "check_against_measurements": {"summary": "The barriers were compared with published measurements on 249 pairs, whatever face was measured and with a pair's two barriers related by its measured gap, and were 0.45 eV off for electrons and 0.53 for holes (root mean square), with the largest misses on wide gaps. Their differences between two substrates under one metal beat predicting none, though for electrons only narrowly without the gaps of over 5 eV, but those between two metals on one substrate didn't: they were 0.44 eV off against 0.38, though 70% of those measured at 0.2 eV or more had the right sign. The works were compared with those of 62 pairs, mostly from liquid drops on ceramics or glass and then raised by 28% (the median by which the solid metals' calculated surface energies exceed their liquids' measured surface tensions), and were 0.76 J/m² too high on average, most of all on nitrides, SiC and diamond, and their differences were worse than predicting none (1.04 against 0.54 J/m²). The dipole is unchecked. Where two metals' barriers were calculated to differ by 0.65 eV or more, the measured difference was typically a third of that, so a ranking of metals is the calculation's, and may not hold in real contacts. The 25 electron barriers that were calculated at 0.6 eV or less, with 1.5 eV or more for holes, were 0.5 eV too low on average. About a fifth of the library was added after this comparison: most of its magnets, ordered alloys and semimetals, every crystal of over 24 atoms, and those with Pr, Nd or a noble gas. Eleven electron barriers with those metals, seven of them Cr's, were then 0.77 eV off, or 0.43 without Cr on BN, which was 2.2 eV too low. Three more were stopped unfinished.", "properties": {"electron barrier": {"bar": "missed, with an error in a change of substrate of 0.63 eV, against a bar of 0.40 and 1.31 for predicting no change", "least_change_taken_as_resolved": "0.65 eV"}, "hole barrier": {"bar": "missed, with an error in a change of substrate of 0.80 eV, against a bar of 0.40 and 1.71 for predicting no change", "least_change_taken_as_resolved": "0.8 eV"}}, "failed": {"a barrier's change between two metals on one substrate": "an error of 0.44 eV, against a bar of 0.40 and 0.38 for predicting no change", "work of separation": "an error in a change of 1.04 J/m², against a bar of 0.45 and 0.54 for predicting no change"}}, "known_limit": "Against measurements of liquid metals on crystals with a gap, this method's works of separation did worse than predicting no change. They are those of ideal, clean faces, and can be many times the measured ones, above all on diamond, SiC and nitrides.", "no_result": "The electrons did not reach self-consistency.", "run_times": ["structure search with the learned potential PET-MAD and D3 (84 atoms): 234 s on 16 vCPUs (AMD EPYC).", "r²SCAN+rVV10 potentials and edges of a bulk crystal in our DFT code (20 atoms): 12 s on 16 vCPUs (AMD EPYC).", "HSE06 band edges of a bulk crystal in our DFT code (20 atoms): 19 s on 16 vCPUs (AMD EPYC).", "a step, with no result: 2,427 s on 16 vCPUs (AMD EPYC).", "r²SCAN+rVV10 relaxation of a slab in our DFT code (70 atoms): 243 s on 16 vCPUs (AMD EPYC).", "r²SCAN+rVV10 single point of a slab in our DFT code (70 atoms): 106 s on 16 vCPUs (AMD EPYC).", "r²SCAN+rVV10 relaxation of a slab in our DFT code (14 atoms): 317 s on 16 vCPUs (AMD EPYC).", "r²SCAN+rVV10 single point of a slab in our DFT code (14 atoms): 52 s on 16 vCPUs (AMD EPYC)."]}